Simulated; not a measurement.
{"formula": "EuPdAt4O12", "space_group": "C2", "property": "Bader charges", "method": {"name": "r²SCAN, with Bader's analysis of the density", "program": "our DFT code", "known_error": "In our tests on over 100 crystals, our DFT code's and VASP's mean charges of an element differed by 0.01 e in the median, and by about 0.3 e at most, in perchlorates, where our DFT code's match a calculation with all the electrons."}, "notes": ["Sites are numbered by element in the order of the structure's list, and are given only where an element's atoms differ by 0.05 e or more.", "A Bader charge is not an oxidation state: in a salt it's usually smaller, and in an alloy it also counts how the atoms share the space.", "Our own script averages the atoms' charges, and gives any maximum of the density on a bond between two like atoms of a non-metal or metalloid to those atoms.", "Electrons between the atoms, as in an electride, count as an atom's unless the density has a maximum there.", "The values leave out spin–orbit coupling.", "The remaining notes are on the crystal's structure and ground state.", "Nearly all the compounds of At from which the hull is built are copies of like elements' compounds, so a missing competing phase is likelier than usual.", "r²SCAN puts Eu's filled 4f levels too high, which narrows the gap of a compound of divalent Eu or closes it, and its volume can be 5% too small. Spin–orbit coupling, left out unless a result names it, is strong in At. In our r²SCAN tests it raised four astatides' formation energies by 0.2 eV per At atom, lowered KAtF₄'s by as much, and narrowed the astatides' gaps by up to 0.9 eV.", "Without a U, r²SCAN can turn an insulating oxide or halide with moments into a metal.", "r²SCAN can choose the wrong magnetic order in a metal."], "caution": "The crystal's structure or ground state is in some doubt; see the notes after the results.", "structure": {"cell": {"a": 13.074, "b": 5.488, "c": 7.838, "beta": 109.21}, "sites": [["Eu", "2a", 0, 0, 0], ["Pd", "2b", 0, 0.8265, 0.5], ["At", "4c", 0.1584, 0.5111, 0.3108], ["At", "4c", 0.1768, 0.5123, 0.8325], ["O", "4c", 0.0126, 0.3706, 0.2079], ["O", "4c", 0.0963, 0.83, 0.3475], ["O", "4c", 0.1213, 0.8372, 0.7325], ["O", "4c", 0.1582, 0.694, 0.0748], ["O", "4c", 0.1769, 0.3846, 0.5841], ["O", "4c", 0.1807, 0.1887, 0.1012]], "relaxed_in": "r²SCAN", "starting_structure": "a guess, made by putting other elements into another crystal's structure, with its cell estimated from like compounds, by learned potentials and a fit to DFT's volumes"}, "values": {"mean_charges_e": {"Eu": 1.88, "Pd": 0.96, "At": 2.68, "O": -1.13}, "charges_of_unlike_sites_e": {"O1": -1.13, "O2": -1.05, "O3": -1.04, "O4": -1.2, "O5": -1.18, "O6": -1.18}, "mean_basin_volumes_Å3": {"Eu": 17.1, "Pd": 17.9, "At": 16.3, "O": 13.8}}, "ground_state": {"method": "r²SCAN", "program": "our DFT code", "energy_above_hull_meV_per_atom": 53, "magnetic_order": "ferromagnetic", "kind_of_order_is_decided_in_this_method": false}, "notes_on_the_results": {"notes": ["The remaining notes are on the crystal's structure and ground state.", "The crystal's relaxation began in space group P1 with 18 atoms in the primitive cell, and ended within 0.03 Å of the higher symmetry of space group C2.", "The magnetic order is undecided, since the lowest states are too close to rank with confidence."]}, "run_times": {"this_property": ["Our DFT code, r²SCAN single point with Bader charges (18 atoms, 378 k-points, spin-polarised): 4.2 min on 16 vCPUs (AMD EPYC)."]}}